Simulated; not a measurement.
{"formula": "Li3Ge3P7", "space_group": "P2_1/m", "property": "Bader charges", "method": {"name": "r²SCAN, with Bader's analysis of the density", "program": "our DFT code", "known_error": "In our tests on over 100 crystals, our DFT code's and VASP's mean charges of an element differed by 0.01 e in the median, and by about 0.3 e at most, in perchlorates, where our DFT code's match a calculation with all the electrons."}, "notes": ["Sites are numbered by element in the order of the structure's list, and are given only where an element's atoms differ by 0.05 e or more.", "A Bader charge is not an oxidation state: in a salt it's usually smaller, and in an alloy it also counts how the atoms share the space.", "Our own script averages the atoms' charges, and gives any maximum of the density on a bond between two like atoms of a non-metal or metalloid to those atoms."], "structure": {"cell": {"a": 6.51, "b": 7.405, "c": 10.884, "beta": 102.95}, "sites": [["Li", "2e", 0.1141, 0.25, 0.4767], ["Li", "2e", 0.6647, 0.25, 0.5657], ["Li", "2e", 0.7822, 0.25, 0.8428], ["Ge", "2e", 0.2457, 0.25, 0.2341], ["Ge", "4f", 0.2395, 0.0004, 0.7592], ["P", "2e", 0.1865, 0.25, 0.0132], ["P", "2e", 0.383, 0.25, 0.6839], ["P", "2e", 0.6118, 0.25, 0.3247], ["P", "4f", 0.1194, 0.505, 0.3112], ["P", "4f", 0.3259, 0.5131, 0.9819]], "relaxed_in": "r²SCAN", "starting_structure": "a guess, made by putting other elements into another crystal's structure, and relaxing or resizing it with learned potentials"}, "values": {"mean_charges_e": {"Li": 0.88, "Ge": 0.74, "P": -0.7}, "charges_of_unlike_sites_e": {"P1": -0.3, "P2": -1.06, "P3": -0.82, "P4": -1.07, "P5": -0.28}, "mean_basin_volumes_Å3": {"Li": 4.0, "Ge": 16.1, "P": 27.9}}, "ground_state": {"method": "r²SCAN", "program": "our DFT code", "energy_above_hull_meV_per_atom": 6, "magnetic_order": "none"}, "notes_on_the_results": {"notes": ["The remaining notes are on the crystal's structure and ground state.", "At its size, the gap in r²SCAN is typically 20 to 40% too narrow, by our tests, and can be under half the real one."]}, "run_times": {"this_property": ["Our DFT code, r²SCAN single point with Bader charges (26 atoms, 80 k-points): 24 s on 16 vCPUs (Intel Xeon)."]}}